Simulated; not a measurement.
{"series": "Selective deposition: MoCl₅ [molybdenum pentachloride] on a layer of each inhibitor on dried amorphous SiO₂, with strained, exposed Si and 1.4 free OH per nm²", "what_changes": "the inhibitor", "about": "These values are gathered from the members' own records, and the series may have further members that aren't given here. A pair of members is compared in the methods that have both. The methods disagree on it if two put it in opposite orders, each by more than any stated margin, and it's otherwise too close to tell if one is within that margin. Signs are counted likewise. A percentage is null where the mean size is within the margin. Agreement between methods doesn't show that they're right.", "quantities": [{"quantity": "the whole precursor's adsorption energy on the full layer, in eV", "methods_and_checks": ["Plane-wave PAW DFT on slabs in the DFT code. Learned potentials proposed the structures, r²SCAN+rVV10 converged them, and any other method is a single point on those. Energies have no zero-point terms. Each member has the fastest of its searched reactions, by transition-state theory at 250 °C and 10 Pa, so the sort can change along the series. A product can fall back until its by-product leaves, or until a further step uses it up, which is assumed to take a second. An H atom that splits off an arriving molecule on a metal is assumed not to return. The layer is one packing in a small periodic cell, on an ideal slab, and a missing molecule repeats in every cell. A real layer has a range of gaps, and boundaries and dirt, and can spread aside to make room. A co-reactant can also change it, as by hydrolysing a silane's remaining ligands. So these numbers don't say whether a real film grows. No barrier in a layer has been checked against a measurement. Forty cases on layers were searched again, from another seed and with twice the effort. In r²SCAN+rVV10, 76 bound states moved by 0.06 eV on average (5% of the binding), and three were lower by 0.2 to 0.9 eV. 126 reactions' tops moved by 0.15 eV (13% of their mean distance from the gas's level): 12 were lower by 0.2 to 1.3 eV, and 14 higher by 0.2 to 1.0. So the fastest rate at 250 °C moved over a hundredfold on 17 of 75 faces. Both searches share their potentials and their rules for sites, and can miss the same path. These are calculated steps on ideal slabs, and no forecast of whether or where a film grows, even where the methods agree. A rule that we built on such steps called 22 of 50 published cases of selective deposition rightly (44%), where always saying “no selectivity” gets 25."], "members": [{"member": "BuSH [butanethiol]", "r²SCAN+rVV10": -0.95, "rev-vdW-DF2": -0.73, "optB88-vdW": -0.98, "HSE06-D3(BJ)": -1.04}, {"member": "SiMe₃(NMe₂) [(dimethylamino)trimethylsilane]", "r²SCAN+rVV10": -0.88, "rev-vdW-DF2": -0.83, "optB88-vdW": -1.13, "HSE06-D3(BJ)": -0.99}, {"member": "aniline", "r²SCAN+rVV10": -1.15, "rev-vdW-DF2": -0.96, "optB88-vdW": -1.22, "HSE06-D3(BJ)": -1.09}], "agreement": {"margin": 0.1, "all methods": {"on_each_member's_sign": {"agree": 3, "disagree": 0}, "on_each_pair's_order": {"agree": 0, "disagree": 0, "too_close_to_tell": 3}}, "rev-vdW-DF2 against r²SCAN+rVV10": {"on_each_member's_sign": {"agree": 3, "disagree": 0}, "on_each_pair's_order": {"agree": 2, "disagree": 0, "too_close_to_tell": 1}, "mean_difference": 0.153, "mean_absolute_difference_as_percent_of_the_mean_size": 15.4, "mean_absolute_difference_in_changes_between_members_as_percent_of_their_mean_size": 63.0}, "optB88-vdW against r²SCAN+rVV10": {"on_each_member's_sign": {"agree": 3, "disagree": 0}, "on_each_pair's_order": {"agree": 1, "disagree": 0, "too_close_to_tell": 2}, "mean_difference": -0.117, "mean_absolute_difference_as_percent_of_the_mean_size": 11.7, "mean_absolute_difference_in_changes_between_members_as_percent_of_their_mean_size": 81.5}, "HSE06-D3(BJ) against r²SCAN+rVV10": {"on_each_member's_sign": {"agree": 3, "disagree": 0}, "on_each_pair's_order": {"agree": 0, "disagree": 0, "too_close_to_tell": 3}, "mean_difference": -0.0467, "mean_absolute_difference_as_percent_of_the_mean_size": 8.7, "mean_absolute_difference_in_changes_between_members_as_percent_of_their_mean_size": 63.0}}}, {"quantity": "the energy of the fastest reaction's top on the full layer, from the reactants, in eV", "methods_and_checks": ["Plane-wave PAW DFT on slabs in the DFT code. Learned potentials proposed the structures, r²SCAN+rVV10 converged them, and any other method is a single point on those. Energies have no zero-point terms. Each member has the fastest of its searched reactions, by transition-state theory at 250 °C and 10 Pa, so the sort can change along the series. A product can fall back until its by-product leaves, or until a further step uses it up, which is assumed to take a second. An H atom that splits off an arriving molecule on a metal is assumed not to return. The layer is one packing in a small periodic cell, on an ideal slab, and a missing molecule repeats in every cell. A real layer has a range of gaps, and boundaries and dirt, and can spread aside to make room. A co-reactant can also change it, as by hydrolysing a silane's remaining ligands. So these numbers don't say whether a real film grows. No barrier in a layer has been checked against a measurement. Forty cases on layers were searched again, from another seed and with twice the effort. In r²SCAN+rVV10, 76 bound states moved by 0.06 eV on average (5% of the binding), and three were lower by 0.2 to 0.9 eV. 126 reactions' tops moved by 0.15 eV (13% of their mean distance from the gas's level): 12 were lower by 0.2 to 1.3 eV, and 14 higher by 0.2 to 1.0. So the fastest rate at 250 °C moved over a hundredfold on 17 of 75 faces. Both searches share their potentials and their rules for sites, and can miss the same path. These are calculated steps on ideal slabs, and no forecast of whether or where a film grows, even where the methods agree. A rule that we built on such steps called 22 of 50 published cases of selective deposition rightly (44%), where always saying “no selectivity” gets 25."], "members": [{"member": "BuSH [butanethiol]", "note": "MoCl₅ → MoCl₄* + Cl*.", "r²SCAN+rVV10": 0.0, "rev-vdW-DF2": 0.16, "optB88-vdW": -0.05, "HSE06-D3(BJ)": -0.01}, {"member": "SiMe₃(NMe₂) [(dimethylamino)trimethylsilane]", "note": "MoCl₅ → MoCl₄* + Cl*.", "r²SCAN+rVV10": 0.1, "rev-vdW-DF2": 0.23, "optB88-vdW": 0.0, "HSE06-D3(BJ)": 0.07}, {"member": "aniline", "note": "MoCl₅ → MoCl₄* + Cl*.", "r²SCAN+rVV10": 0.34, "rev-vdW-DF2": 0.44, "optB88-vdW": 0.16, "HSE06-D3(BJ)": 0.43}], "agreement": {"margin": 0.1, "all methods": {"on_each_member's_sign": {"agree": 1, "disagree": 0, "too_close_to_tell": 2}, "on_each_pair's_order": {"agree": 2, "disagree": 0, "too_close_to_tell": 1}}, "rev-vdW-DF2 against r²SCAN+rVV10": {"on_each_member's_sign": {"agree": 1, "disagree": 0, "too_close_to_tell": 2}, "on_each_pair's_order": {"agree": 2, "disagree": 0, "too_close_to_tell": 1}, "mean_difference": 0.13, "mean_absolute_difference_as_percent_of_the_mean_size": 88.6, "mean_absolute_difference_in_changes_between_members_as_percent_of_their_mean_size": 17.6}, "optB88-vdW against r²SCAN+rVV10": {"on_each_member's_sign": {"agree": 1, "disagree": 0, "too_close_to_tell": 2}, "on_each_pair's_order": {"agree": 2, "disagree": 0, "too_close_to_tell": 1}, "mean_difference": -0.11, "mean_absolute_difference_as_percent_of_the_mean_size": 75.0, "mean_absolute_difference_in_changes_between_members_as_percent_of_their_mean_size": 38.2}, "HSE06-D3(BJ) against r²SCAN+rVV10": {"on_each_member's_sign": {"agree": 1, "disagree": 0, "too_close_to_tell": 2}, "on_each_pair's_order": {"agree": 2, "disagree": 0, "too_close_to_tell": 1}, "mean_difference": 0.0167, "mean_absolute_difference_as_percent_of_the_mean_size": 29.5, "mean_absolute_difference_in_changes_between_members_as_percent_of_their_mean_size": 35.3}}}]}